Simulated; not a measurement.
{"material": "P3₁21 AlPO₄(0001) on R3m MoS₂(0001)", "family": "junctions of semiconductors and insulators", "design": {"substrate": "MoS2 R3m", "film": "AlPO4", "fit": 1}, "method": "One abrupt interface between two stoichiometric slabs in vacuum, at 0 K, with the film strained to the substrate. The bulk runs that line the slabs up are on that build too, but HSE06's edges are from an earlier one, and keep the places that they have there against the middle of r²SCAN+rVV10's gap. Indices are on the axes of each space group's standard setting. Each crystal was relaxed beforehand in r²SCAN+rVV10 in VASP. The learned potential PET-MAD ranked its faces and endings, and with D3 chose the arrangement, and but for magnetic metals and some other magnets set the film's thinning and inner displacements and each slab's far face, which DFT at first holds as they are. On earlier builds of our DFT code (PAW, 480 eV, dipole correction), r²SCAN+rVV10 first relaxed up to 6 Å on each side of the interface, and the same atoms of each slab alone, for up to three pairs of endings. The reported pair is the one that then had the highest work of separation less the cost of its two cuts, which is the potential's less what the bare slabs gain in DFT. Our DFT code's own optimiser moved every atom of the film, in the joined cell and alone, and the substrate's outer layers in the joined cell. The bare substrate stayed as it was. Band edges are those of the unstrained bulk crystals in HSE06, plus any spin–orbit shift, lined up by the atoms' potentials in each slab's middle, and followed to the interface along any field there. The spin–orbit shifts of MoS₂ are from r²SCAN in VASP.", "check_against_measurements": {"summary": "The valence offsets were compared with published measurements on 103 pairs, whatever face was measured, and the conduction offsets on 40, many of them derived from measured gaps. They were 0.91 and 0.93 eV off (root mean square). Half of the valence offsets were within 0.38 eV, but 19 missed by over 1 eV, and the worst by 3.9 eV. Sorted afterwards, those with a face that is said to be made neutral by a partly filled plane, or with a warning of a field, did no better than predicting no change, and those with a gap of over 6 eV were about 1.2 eV off. The work and the dipole are unchecked. About a fifth of the library was added after this comparison: most of its magnets, ordered alloys and semimetals, every crystal of over 24 atoms, and those with Pr, Nd or a noble gas.", "properties": {"valence offset": {"bar": "missed, with a mean error in a change of 0.92 eV, against a bar of 0.35 and 1.76 for predicting no change", "least_change_taken_as_resolved": "0.95 eV"}, "conduction offset": {"bar": "missed, with a mean error in a change of 0.70 eV, against a bar of 0.35 and 1.42 for predicting no change", "least_change_taken_as_resolved": "0.95 eV"}}}, "known_limit": "Our DFT code often warns that a k-mesh, which is shifted off Γ, lacks the crystal's symmetry. For 107 bulk crystals with that warning, the HSE06 gaps were within 0.1 eV of VASP's. Its effect on the slabs is untested.", "warnings": ["Nothing tests how far the two crystals would react in time, or whether this interface could be grown. Other faces, endings or oxygen contents can give very different values."], "caution": "Some of these results are doubtful; see the notes after them.", "substrate": {"formula": "MoS2", "space_group": "R3m", "lattice_lengths_A": [3.178, 3.178, 18.608], "face": "(0001)", "cells_in_the_ending": 1, "outer_planes_before_relaxing": "S, Mo at 1.6 Å", "on_the_relaxed_bare_face": "each element's outermost atom lies at a depth of 0.0 Å for S and 1.6 Å for Mo", "hse06_gap_eV": 1.41, "r2scan_rvv10_gap_without_spin_orbit_coupling_eV": 1.02, "spin_orbit_coupling_included": true, "bare_ionisation_energy_eV": 5.74, "bare_electron_affinity_eV": 4.32}, "film": {"formula": "AlPO4", "space_group": "P3_121", "lattice_lengths_A": [4.892, 4.892, 10.883], "face": "(0001)", "cells_in_the_ending": 2, "outer_planes_before_relaxing": "Al, O₂ at 0.7 Å, O₂ at 1.3 Å, P₂ at 1.8 Å", "on_the_relaxed_bare_face": "each element's outermost atom lies at a depth of 0.0 Å for O, 0.7 Å for Al and 1.2 Å for P", "note": "The lattice lengths are the unstrained crystal's, and the bare levels the strained film's.", "hse06_gap_eV": 7.84, "r2scan_rvv10_gap_without_spin_orbit_coupling_eV": 6.56, "spin_orbit_coupling_included": false, "bare_ionisation_energy_eV": null, "bare_electron_affinity_eV": null}, "fit": "4 cells of AlPO₄(0001) on 9 of MoS₂(0001), with [2-1-10] along [1-210], in 78.7 Å² and 252 atoms; the film is strained by −2.6% and −2.6% in the plane, and started at +1.4% along its normal", "values": {"valence_offset_eV": -2.84, "conduction_offset_eV": 3.59, "work_of_separation_J_per_m2": 0.3, "shortest_distance_across_A": 2.74, "interface_dipole_eV": null, "alignment": "straddling (type I), with the lower conduction edge in MoS₂ and the higher valence edge in MoS₂"}, "standard_errors": {}, "definitions": {"valence_offset_eV": "The film's valence edge less the substrate's.", "conduction_offset_eV": "The film's conduction edge less the substrate's.", "work_of_separation_J_per_m2": "The energy to part the interface into two relaxed slabs, with the film still strained.", "shortest_distance_across_A": "The shortest distance between an atom of the substrate and one of the film.", "interface_dipole_eV": "How far joining raises the film's levels against the substrate's, from where a common vacuum level puts them."}, "search": ["the learned potential PET-MAD, with D3's dispersion, relaxed 32 placings, and has a work of separation of 0.39 J/m² for this one", "MoS₂ ends, before relaxing and in one cell of its face, in S, Mo at 1.6 Å", "AlPO₄(0001) is made neutral by a partly filled outer plane, and ends, before relaxing and in 2 cells of its face, in Al, O₂ at 0.7 Å, O₂ at 1.3 Å, P₂ at 1.8 Å", "AlPO₄ is chiral, and the search may have laid it in either hand"], "other_endings": [], "bonding": "shortest distance across 2.74 Å (Al–S, the film's atom first); contacts within 1.17 times their covalent radii and 0.7 Å of both atoms' shortest: none", "structure": {"cell_A": [[9.533, 0.0, 0.0], [-4.766, 8.256, 0.0], [0.0, 0.0, 60.48]], "symbols": "S Mo S S Mo S S Mo S S Mo S S Mo S S Mo S S Mo S S Mo S S Mo S S Mo S S Mo S S Mo S S Mo S S Mo S S Mo S S Mo S S Mo S S Mo S S Mo S S Mo S S Mo S S Mo S S Mo S S Mo S S Mo S S Mo S S Mo S S Mo S S Mo S S Mo S S Mo S S Mo S S Mo S S Mo S S Mo S S Mo S Al O O O O P P O O O O Al Al O O O O P P O O O O Al Al O O O O P P O O O O Al Al O O O O P P O O O O Al Al O O O O P P O O O O Al Al O O O O P P O O O O Al Al O O O O P P O O O O Al Al O O O O P P O O O O Al Al O O O O P P O O O O Al Al O O O O P P O O O O Al Al O O O O P P O O O O Al Al O O O O P P O O O O Al", "substrate_atoms": 108, "positions_from_the_learned_potential_A": [[1.59, 0.93, 7.65], [1.59, 2.76, 9.2], [1.59, 0.93, 10.76], [-0.0, 0.0, 13.79], [-0.0, 1.83, 15.35], [0.0, 0.0, 16.9], [-0.0, 1.83, 20.0], [1.59, 0.92, 21.55], [0.0, 1.83, 23.1], [1.62, 0.91, 26.12], [1.59, 2.73, 27.69], [1.57, 0.9, 29.23], [-0.0, 3.68, 7.65], [-0.0, 5.51, 9.2], [-0.0, 3.68, 10.76], [-1.59, 2.75, 13.79], [-1.59, 4.59, 15.35], [-1.59, 2.75, 16.9], [-1.59, 4.59, 20.0], [-0.0, 3.67, 21.55], [-1.59, 4.59, 23.1], [0.01, 3.65, 26.13], [0.01, 5.47, 27.7], [-0.0, 3.63, 29.25], [-1.59, 6.43, 7.65], [3.18, 0.01, 9.2], [-1.59, 6.43, 10.76], [-3.18, 5.5, 13.79], [-3.18, 7.34, 15.35], [-3.18, 5.5, 16.9], [-3.18, 7.34, 20.0], [-1.59, 6.42, 21.55], [-3.18, 7.34, 23.1], [-1.58, 6.4, 26.14], [-1.59, 8.24, 27.7], [-1.63, 6.37, 29.23], [4.76, 0.93, 7.65], [4.76, 2.76, 9.2], [4.76, 0.93, 10.76], [3.18, 0.0, 13.79], [3.18, 1.83, 15.35], [3.18, 0.0, 16.9], [3.18, 1.83, 20.0], [4.77, 0.92, 21.55], [3.18, 1.83, 23.1], [4.76, 0.89, 26.12], [4.77, 2.72, 27.67], [4.78, 0.9, 29.24], [3.18, 3.68, 7.65], [3.18, 5.51, 9.2], [3.18, 3.68, 10.76], [1.59, 2.75, 13.79], [1.59, 4.59, 15.35], [1.59, 2.75, 16.9], [1.59, 4.59, 20.0], [3.18, 3.67, 21.55], [1.59, 4.59, 23.1], [3.18, 3.64, 26.12], [3.18, 5.5, 27.64], [3.2, 3.68, 29.22], [1.59, 6.43, 7.65], [6.35, 0.01, 9.2], [1.59, 6.43, 10.76], [-0.0, 5.5, 13.79], [-0.0, 7.34, 15.35], [0.0, 5.5, 16.9], [-0.0, 7.34, 20.0], [1.59, 6.42, 21.55], [0.0, 7.34, 23.1], [1.57, 6.39, 26.11], [1.59, 8.23, 27.66], [1.62, 6.4, 29.22], [7.94, 0.93, 7.65], [-1.59, 2.76, 9.2], [7.94, 0.93, 10.76], [6.36, 0.0, 13.79], [6.36, 1.83, 15.35], [6.36, 0.0, 16.9], [6.36, 1.83, 20.0], [7.94, 0.92, 21.55], [6.36, 1.83, 23.1], [7.94, 0.9, 26.09], [7.95, 2.72, 27.67], [7.96, 0.87, 29.19], [6.35, 3.68, 7.65], [-3.18, 5.51, 9.2], [6.35, 3.68, 10.76], [4.77, 2.75, 13.79], [4.77, 4.59, 15.35], [4.77, 2.75, 16.9], [4.77, 4.59, 20.0], [6.36, 3.67, 21.55], [4.77, 4.59, 23.1], [6.35, 3.64, 26.11], [6.33, 5.47, 27.65], [6.35, 3.65, 29.21], [4.76, 6.43, 7.65], [-0.0, 0.01, 9.2], [4.76, 6.43, 10.76], [3.18, 5.5, 13.79], [3.18, 7.34, 15.35], [3.18, 5.5, 16.9], [3.18, 7.34, 20.0], [4.77, 6.42, 21.55], [3.18, 7.34, 23.1], [4.77, 6.4, 26.08], [4.77, 8.24, 27.63], [4.75, 6.43, 29.18], [-1.91, 8.18, 51.48], [-1.96, 6.74, 52.52], [5.05, 2.4, 52.83], [-1.5, 4.39, 51.38], [5.96, 0.44, 51.49], [-2.1, 5.73, 51.34], [5.23, 1.83, 51.51], [6.0, 5.81, 50.8], [8.49, 1.42, 50.88], [-1.33, 6.84, 50.28], [5.86, 2.64, 50.35], [5.04, 6.52, 49.55], [7.48, 2.49, 49.69], [-3.87, 7.97, 48.85], [-1.46, 3.85, 48.83], [5.02, 5.5, 48.15], [7.39, 1.36, 48.3], [1.79, 0.22, 47.71], [4.17, 4.33, 47.67], [-2.03, 7.38, 47.18], [5.11, 3.25, 47.18], [-1.49, 4.76, 46.53], [5.66, 0.64, 46.53], [-2.08, 6.25, 45.85], [5.07, 2.12, 45.85], [5.87, 6.07, 45.19], [8.25, 1.95, 45.19], [-1.15, 6.75, 44.47], [6.0, 2.62, 44.47], [5.06, 6.59, 44.0], [7.44, 2.46, 44.0], [-3.98, 7.94, 43.5], [-1.59, 3.81, 43.5], [5.17, 5.59, 42.85], [7.55, 1.47, 42.85], [1.79, 0.21, 42.18], [4.18, 4.34, 42.18], [-2.03, 7.18, 41.51], [5.12, 3.06, 41.51], [-1.49, 4.89, 40.79], [5.66, 0.77, 40.79], [-2.07, 6.22, 40.33], [5.08, 2.1, 40.33], [6.04, 5.98, 39.83], [8.42, 1.85, 39.83], [-1.27, 6.82, 39.17], [5.88, 2.69, 39.17], [5.08, 6.58, 38.5], [7.46, 2.45, 38.5], [-3.81, 8.04, 37.83], [-1.42, 3.91, 37.83], [5.05, 5.53, 37.11], [7.43, 1.4, 37.11], [1.69, 0.33, 36.62], [4.12, 4.41, 36.59], [-2.2, 7.47, 36.07], [4.92, 3.32, 35.88], [-1.57, 4.81, 35.55], [5.47, 0.79, 35.67], [-2.29, 6.21, 34.94], [4.89, 1.99, 34.6], [5.79, 5.79, 34.09], [7.88, 2.46, 34.0], [-1.25, 6.84, 33.65], [5.61, 3.06, 33.19], [5.14, 6.32, 32.8], [7.2, 2.99, 32.72], [-3.31, 7.1, 32.02], [-1.93, 4.47, 32.41], [4.8, 5.21, 31.78], [7.29, 2.12, 31.54], [4.23, 3.62, 32.1], [2.85, 8.18, 51.48], [2.81, 6.74, 52.52], [0.29, 2.4, 52.83], [3.26, 4.39, 51.38], [1.19, 0.44, 51.49], [2.67, 5.73, 51.34], [0.47, 1.83, 51.51], [1.23, 5.81, 50.8], [3.72, 1.42, 50.88], [3.43, 6.84, 50.28], [1.1, 2.64, 50.35], [0.27, 6.52, 49.55], [2.72, 2.49, 49.69], [0.9, 7.97, 48.85], [3.31, 3.85, 48.83], [0.25, 5.5, 48.15], [2.62, 1.36, 48.3], [6.55, 0.22, 47.71], [-0.59, 4.33, 47.67], [2.73, 7.38, 47.18], [0.35, 3.25, 47.18], [3.27, 4.76, 46.53], [0.89, 0.64, 46.53], [2.69, 6.25, 45.85], [0.31, 2.12, 45.85], [1.1, 6.07, 45.19], [3.49, 1.95, 45.19], [3.62, 6.75, 44.47], [1.24, 2.62, 44.47], [0.29, 6.59, 44.0], [2.68, 2.46, 44.0], [0.79, 7.94, 43.5], [3.17, 3.81, 43.5], [0.4, 5.59, 42.85], [2.78, 1.47, 42.85], [6.56, 0.21, 42.18], [-0.59, 4.34, 42.18], [2.73, 7.18, 41.51], [0.35, 3.06, 41.51], [3.28, 4.89, 40.79], [0.89, 0.77, 40.79], [2.69, 6.22, 40.33], [0.31, 2.1, 40.33], [1.28, 5.98, 39.83], [3.66, 1.85, 39.83], [3.5, 6.82, 39.17], [1.12, 2.69, 39.17], [0.31, 6.58, 38.5], [2.7, 2.45, 38.5], [0.96, 8.04, 37.83], [3.34, 3.91, 37.83], [0.28, 5.53, 37.11], [2.66, 1.4, 37.11], [6.51, 0.29, 36.63], [-0.6, 4.38, 36.64], [2.65, 7.54, 35.93], [0.26, 3.28, 36.02], [3.14, 5.02, 35.58], [0.69, 0.75, 35.53], [2.76, 6.4, 34.6], [-0.05, 2.14, 34.73], [1.21, 6.46, 33.8], [3.12, 1.91, 34.36], [3.87, 7.01, 33.27], [0.92, 2.36, 33.25], [0.17, 7.34, 33.11], [2.42, 2.59, 33.19], [5.14, 0.55, 33.22], [2.83, 4.09, 33.14], [-0.11, 6.85, 31.65], [3.16, 2.17, 31.86], [-1.75, 6.16, 31.94]], "relaxed_positions_A": [[1.59, 0.93, 7.65], [1.59, 2.76, 9.2], [1.59, 0.93, 10.76], [0.0, 0.0, 13.79], [-0.0, 1.83, 15.35], [0.0, 0.0, 16.9], [-0.0, 1.83, 20.0], [1.59, 0.92, 21.55], [-0.0, 1.83, 23.1], [1.64, 0.94, 26.21], [1.61, 2.76, 27.78], [1.59, 0.93, 29.32], [-0.0, 3.68, 7.65], [-0.0, 5.51, 9.2], [-0.0, 3.68, 10.76], [-1.59, 2.75, 13.79], [-1.59, 4.59, 15.35], [-1.59, 2.75, 16.9], [-1.59, 4.59, 20.0], [-0.0, 3.67, 21.55], [-1.59, 4.59, 23.1], [0.02, 3.68, 26.23], [0.03, 5.5, 27.79], [0.02, 3.66, 29.34], [-1.59, 6.43, 7.65], [3.18, 0.01, 9.2], [-1.59, 6.43, 10.76], [-3.18, 5.5, 13.79], [-3.18, 7.34, 15.35], [-3.18, 5.5, 16.9], [-3.18, 7.34, 20.0], [-1.59, 6.42, 21.55], [-3.18, 7.34, 23.1], [-1.56, 6.43, 26.24], [-1.57, 8.27, 27.79], [-1.6, 6.4, 29.34], [4.76, 0.93, 7.65], [4.76, 2.76, 9.2], [4.76, 0.93, 10.76], [3.18, 0.0, 13.79], [3.18, 1.83, 15.35], [3.18, 0.0, 16.9], [3.18, 1.83, 20.0], [4.77, 0.92, 21.55], [3.18, 1.83, 23.1], [4.77, 0.92, 26.21], [4.79, 2.76, 27.76], [4.8, 0.93, 29.33], [3.18, 3.68, 7.65], [3.18, 5.51, 9.2], [3.18, 3.68, 10.76], [1.59, 2.75, 13.79], [1.59, 4.59, 15.35], [1.59, 2.75, 16.9], [1.59, 4.59, 20.0], [3.18, 3.67, 21.55], [1.59, 4.59, 23.1], [3.19, 3.67, 26.2], [3.2, 5.53, 27.73], [3.22, 3.72, 29.31], [1.59, 6.43, 7.65], [6.35, 0.01, 9.2], [1.59, 6.43, 10.76], [0.0, 5.5, 13.79], [0.0, 7.34, 15.35], [0.0, 5.5, 16.9], [0.0, 7.34, 20.0], [1.59, 6.42, 21.55], [0.0, 7.34, 23.1], [1.59, 6.43, 26.2], [1.61, 8.26, 27.75], [1.63, 6.43, 29.31], [7.94, 0.93, 7.65], [-1.59, 2.76, 9.2], [7.94, 0.93, 10.76], [6.36, 0.0, 13.79], [6.36, 1.83, 15.35], [6.36, 0.0, 16.9], [6.36, 1.83, 20.0], [7.94, 0.92, 21.55], [6.36, 1.83, 23.1], [7.95, 0.94, 26.18], [7.96, 2.75, 27.77], [7.98, 0.9, 29.29], [6.35, 3.68, 7.65], [-3.18, 5.51, 9.2], [6.35, 3.68, 10.76], [4.77, 2.75, 13.79], [4.77, 4.59, 15.35], [4.77, 2.75, 16.9], [4.77, 4.59, 20.0], [6.36, 3.67, 21.55], [4.77, 4.59, 23.1], [6.38, 3.67, 26.2], [6.36, 5.51, 27.75], [6.36, 3.68, 29.31], [4.76, 6.43, 7.65], [-0.0, 0.01, 9.2], [4.76, 6.43, 10.76], [3.18, 5.5, 13.79], [3.18, 7.34, 15.35], [3.18, 5.5, 16.9], [3.18, 7.34, 20.0], [4.77, 6.42, 21.55], [3.18, 7.34, 23.1], [4.79, 6.43, 26.17], [4.79, 8.28, 27.71], [4.77, 6.47, 29.26], [-1.79, 8.12, 51.54], [-1.85, 6.56, 52.48], [5.31, 2.44, 52.97], [-1.46, 4.26, 51.22], [6.09, 0.38, 51.66], [-2.01, 5.65, 51.24], [5.39, 1.79, 51.67], [6.09, 5.72, 50.71], [8.63, 1.41, 51.15], [-1.22, 6.78, 50.27], [5.98, 2.57, 50.47], [5.14, 6.53, 49.49], [7.68, 2.72, 49.97], [-3.69, 8.02, 48.99], [-1.49, 3.92, 48.73], [5.08, 5.56, 48.08], [7.66, 1.37, 48.67], [2.03, 0.33, 47.92], [4.22, 4.4, 47.61], [-1.83, 7.47, 47.37], [5.18, 3.32, 47.15], [-1.42, 4.86, 46.44], [6.04, 0.84, 46.73], [-1.94, 6.44, 45.94], [5.3, 2.14, 45.89], [5.98, 6.28, 45.3], [8.48, 1.92, 45.18], [-1.03, 6.99, 44.55], [6.22, 2.69, 44.52], [5.2, 6.77, 44.08], [7.66, 2.51, 44.03], [-3.79, 8.09, 43.56], [-1.36, 3.88, 43.58], [5.3, 5.75, 42.94], [7.73, 1.57, 42.83], [2.0, 0.32, 42.23], [4.39, 4.4, 42.32], [-1.78, 7.31, 41.57], [5.33, 3.15, 41.57], [-1.27, 5.02, 40.87], [5.79, 0.86, 40.79], [-1.8, 6.37, 40.37], [5.26, 2.23, 40.35], [6.31, 6.15, 39.84], [8.62, 2.02, 39.98], [-0.98, 6.97, 39.23], [6.1, 2.84, 39.22], [5.26, 6.63, 38.55], [7.72, 2.66, 38.64], [-4.04, 8.24, 37.93], [-1.05, 4.11, 38.08], [5.36, 5.55, 37.16], [7.65, 1.71, 37.17], [1.55, 0.49, 36.74], [4.28, 4.61, 36.57], [-2.32, 7.6, 36.26], [4.96, 3.56, 35.72], [-1.58, 4.94, 35.81], [5.42, 1.09, 36.14], [-2.3, 6.32, 35.14], [4.94, 2.02, 34.74], [5.83, 5.91, 34.18], [7.91, 2.62, 34.14], [-1.19, 6.87, 33.85], [5.68, 3.08, 33.23], [5.21, 6.43, 32.87], [7.26, 3.07, 32.8], [-3.22, 7.19, 32.1], [-1.89, 4.56, 32.48], [4.84, 5.29, 31.89], [7.47, 2.18, 31.66], [4.29, 3.71, 32.25], [2.98, 8.12, 51.54], [2.92, 6.57, 52.49], [0.58, 2.48, 52.97], [3.3, 4.26, 51.23], [1.33, 0.39, 51.69], [2.76, 5.65, 51.25], [0.63, 1.81, 51.68], [1.33, 5.73, 50.72], [3.86, 1.4, 51.11], [3.55, 6.78, 50.27], [1.21, 2.56, 50.46], [0.38, 6.53, 49.49], [2.9, 2.71, 49.95], [1.07, 8.01, 48.96], [3.34, 3.93, 48.75], [0.31, 5.53, 48.11], [2.87, 1.4, 48.61], [6.83, 0.33, 47.94], [-0.57, 4.38, 47.61], [2.97, 7.47, 47.38], [0.38, 3.28, 47.17], [3.33, 4.86, 46.46], [1.2, 0.79, 46.73], [2.83, 6.45, 45.95], [0.51, 2.14, 45.89], [1.22, 6.36, 45.33], [3.71, 1.84, 45.26], [3.75, 6.98, 44.55], [1.5, 2.7, 44.57], [0.42, 6.79, 44.1], [2.93, 2.48, 44.11], [0.94, 8.12, 43.54], [3.52, 3.83, 43.72], [0.55, 5.74, 42.99], [3.0, 1.58, 42.88], [6.72, 0.32, 42.18], [-0.38, 4.47, 42.27], [2.89, 7.25, 41.57], [0.58, 3.16, 41.68], [3.33, 4.88, 41.03], [1.1, 0.89, 40.85], [2.85, 6.2, 40.45], [0.52, 2.25, 40.45], [1.43, 6.0, 39.92], [3.85, 2.04, 39.81], [3.7, 6.66, 39.28], [1.3, 2.9, 39.31], [0.61, 6.71, 38.56], [2.83, 2.65, 38.52], [1.56, 8.05, 38.0], [3.5, 4.05, 37.76], [0.46, 5.77, 37.08], [2.47, 1.6, 37.2], [6.71, 0.57, 36.75], [-0.44, 4.58, 36.76], [2.72, 8.03, 35.71], [0.38, 3.5, 36.05], [3.31, 5.44, 35.74], [0.61, 0.87, 35.59], [2.85, 6.68, 34.63], [-0.03, 2.31, 34.82], [1.28, 6.44, 33.89], [3.17, 1.88, 34.47], [3.95, 7.18, 33.28], [0.99, 2.48, 33.37], [0.22, 7.37, 33.32], [2.49, 2.65, 33.34], [5.27, 0.56, 33.58], [2.96, 4.13, 33.39], [-0.08, 7.02, 31.83], [3.21, 2.28, 31.99], [-1.68, 6.25, 32.07]], "largest_force_eV_per_A": 0.038}, "notes_on_the_results": {"warnings": ["AlPO₄'s bare levels, and so the dipole, are those of its partly filled plane, and may be far from a real surface's. So may the line-up, where the crystals hardly bond.", "The joined cell has rearranged, moving an atom of Al in AlPO₄ by 2.4 Å, and another search could end elsewhere.", "Alone, the slab of AlPO₄ has rearranged, moving an atom of Al by 2.4 Å, much as in the joined cell. Its bare levels are that slab's, and the work is measured against it.", "In the joined cell, through much of the slab of AlPO₄, some distances between neighbours have changed by about 0.3 Å beyond any strain, so it may no longer have the structure that is named.", "The film is thin, and has vacuum above it, so one under an electrode could keep more polarisation. Where the cell is wide enough, it may have lost its field by splitting into columns that are polarised in opposite directions, in a pattern that depends on the cell and can differ between the joined cell and the film alone. The comparison with measurements had nearly rigid films, and doesn't test a freed one."], "why_null": "Values of bare_ionisation_energy_eV, bare_electron_affinity_eV and interface_dipole_eV that aren't known to be sound are left out."}, "run_times": ["structure search with the learned potential PET-MAD and D3 (252 atoms): 1,166 s on 16 vCPUs (AMD EPYC).", "r²SCAN+rVV10 potentials and edges of a bulk crystal in our DFT code, 2 runs (3 to 18 atoms): 5 to 9 s each on 16 vCPUs (AMD EPYC).", "HSE06 band edges of a bulk crystal in our DFT code, 2 runs (3 to 18 atoms): 13 to 17 s each on 16 vCPUs (AMD EPYC).", "r²SCAN+rVV10 relaxation of a slab in our DFT code, 3 runs (108 to 252 atoms): 48 to 680 s each on 16 vCPUs (Intel Xeon).", "r²SCAN+rVV10 single point of a slab in our DFT code (252 atoms): 344 s on 60 vCPUs (AMD EPYC).", "r²SCAN+rVV10 single point of a slab in our DFT code, 2 runs (108 to 144 atoms): 113 to 146 s each on 16 vCPUs (Intel Xeon).", "r²SCAN+rVV10 single point of a slab in our DFT code, 2 runs (252 atoms): 254 to 664 s each on 32 vCPUs (AMD EPYC, Intel Xeon).", "r²SCAN+rVV10 single point of a slab in our DFT code, 3 runs (108 to 144 atoms): 110 to 202 s each on 16 vCPUs (AMD EPYC, Intel Xeon).", "potentials and band edges of a bulk crystal in our DFT code, in r²SCAN+rVV10, 2 runs (3 to 18 atoms): 6 to 10 s each on 16 vCPUs (AMD EPYC).", "r²SCAN+rVV10 relaxation of a slab in our DFT code, by its own optimiser, 2 runs (144 to 252 atoms): 30 to 613 s each on 32 vCPUs (AMD EPYC, Intel Xeon).", "HSE06 band edges of MoS₂, at listed points and over the zone, in our DFT code (3 atoms): 16 s on 16 vCPUs (AMD EPYC).", "HSE06 band edges of AlPO₄, at listed points and over the zone, in our DFT code (18 atoms): 22 s on 16 vCPUs (AMD EPYC)."]}